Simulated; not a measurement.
{"series": "The ideal strength of WC-type TaN in shear on (0 0 0 1) along [1 -1 0 0], by pressure", "what_changes": "the hydrostatic pressure", "about": "These values are gathered from the members' own records, and the series may have further members that aren't given here. A pair of members is compared in the methods that have both. The methods disagree on it if two put it in opposite orders, each by more than any stated margin, and it's otherwise too close to tell if one is within that margin. Signs are counted likewise. A percentage is null where the mean size is within the margin. Agreement between methods doesn't show that they're right.", "quantities": [{"quantity": "the peak stress, in GPa", "methods_and_checks": [{"for": ["-2 GPa", "4 GPa", "8 GPa"], "about": "The ideal strength is the first peak of the true stress against the engineering strain, along a path that keeps the cell's periodicity and the symmetry that the load leaves. It is an upper bound for a crystal with no defects, and real ones usually fail far below it. Each functional followed its own path in VASP 6.6.1 (a patched build). Values of this sort haven't been checked against measurements."}, {"for": ["0 GPa"], "about": "The ideal strength is the first peak of the true stress against the engineering strain, along a path that keeps the cell's periodicity and the symmetry that the load leaves. It is an upper bound for a crystal with no defects, and real ones usually fail far below it. Each functional followed its own path in VASP 6.6.1 (a patched build). On the cases calculated so far, the main method missed its check against published measurements, most of them taken from abstracts or at second hand: a crystal's lowest limit in shear differed from the stress at an indenter's first pop-in by 38% (1.9 GPa) at the median of 22 crystals, and was the higher in 12, and the order was right in 83% of the pairs whose measurements differ by over 30%."}], "members": [{"member": "-2 GPa", "r2SCAN": 28.2, "PBEsol": 27.9, "RPBE": 24.1}, {"member": "0 GPa", "r2SCAN": 29.0, "PBEsol": 28.6, "RPBE": 24.8}, {"member": "4 GPa", "r2SCAN": 30.4, "PBEsol": 30.0, "RPBE": 26.2}, {"member": "8 GPa", "r2SCAN": 31.8, "PBEsol": 31.4, "RPBE": 27.6}], "agreement": {"margin": 0.2, "all methods": {"on_each_member's_sign": {"agree": 4, "disagree": 0}, "on_each_pair's_order": {"agree": 6, "disagree": 0}}, "PBEsol against r2SCAN": {"on_each_member's_sign": {"agree": 4, "disagree": 0}, "on_each_pair's_order": {"agree": 6, "disagree": 0}, "mean_difference": -0.375, "mean_absolute_difference_as_percent_of_the_mean_size": 1.3, "mean_absolute_difference_in_changes_between_members_as_percent_of_their_mean_size": 2.5}, "RPBE against r2SCAN": {"on_each_member's_sign": {"agree": 4, "disagree": 0}, "on_each_pair's_order": {"agree": 6, "disagree": 0}, "mean_difference": -4.17, "mean_absolute_difference_as_percent_of_the_mean_size": 14.0, "mean_absolute_difference_in_changes_between_members_as_percent_of_their_mean_size": 2.5}}}, {"quantity": "the strain at the peak, in per cent", "methods_and_checks": [{"for": ["-2 GPa", "4 GPa", "8 GPa"], "about": "The ideal strength is the first peak of the true stress against the engineering strain, along a path that keeps the cell's periodicity and the symmetry that the load leaves. It is an upper bound for a crystal with no defects, and real ones usually fail far below it. Each functional followed its own path in VASP 6.6.1 (a patched build). Values of this sort haven't been checked against measurements."}, {"for": ["0 GPa"], "about": "The ideal strength is the first peak of the true stress against the engineering strain, along a path that keeps the cell's periodicity and the symmetry that the load leaves. It is an upper bound for a crystal with no defects, and real ones usually fail far below it. Each functional followed its own path in VASP 6.6.1 (a patched build). On the cases calculated so far, the main method missed its check against published measurements, most of them taken from abstracts or at second hand: a crystal's lowest limit in shear differed from the stress at an indenter's first pop-in by 38% (1.9 GPa) at the median of 22 crystals, and was the higher in 12, and the order was right in 83% of the pairs whose measurements differ by over 30%."}], "members": [{"member": "-2 GPa", "r2SCAN": 15.8, "PBEsol": 15.2, "RPBE": 15.1}, {"member": "0 GPa", "r2SCAN": 15.9, "PBEsol": 15.4, "RPBE": 15.2}, {"member": "4 GPa", "r2SCAN": 16.1, "PBEsol": 15.5, "RPBE": 15.4}, {"member": "8 GPa", "r2SCAN": 16.4, "PBEsol": 15.7, "RPBE": 15.6}], "agreement": {"margin": 2.0, "all methods": {"on_each_member's_sign": {"agree": 4, "disagree": 0}, "on_each_pair's_order": {"agree": 0, "disagree": 0, "too_close_to_tell": 6}}, "PBEsol against r2SCAN": {"on_each_member's_sign": {"agree": 4, "disagree": 0}, "on_each_pair's_order": {"agree": 0, "disagree": 0, "too_close_to_tell": 6}, "mean_difference": -0.6, "mean_absolute_difference_as_percent_of_the_mean_size": 3.7, "mean_absolute_difference_in_changes_between_members_as_percent_of_their_mean_size": null}, "RPBE against r2SCAN": {"on_each_member's_sign": {"agree": 4, "disagree": 0}, "on_each_pair's_order": {"agree": 0, "disagree": 0, "too_close_to_tell": 6}, "mean_difference": -0.725, "mean_absolute_difference_as_percent_of_the_mean_size": 4.5, "mean_absolute_difference_in_changes_between_members_as_percent_of_their_mean_size": null}}}]}